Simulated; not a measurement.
{"subject": "Segregation of Ir to the Σ5 (310)[001] symmetric tilt boundary of Mo (bcc)", "series": ["Guests at the Σ5 (310)[001] symmetric tilt boundary of Mo (bcc), in which the guest changes", "Ir at the grain boundaries of Mo (bcc), in which the boundary changes", "Ir at the Σ5 (310)[001] symmetric tilt boundary of bcc metals, in which the host changes"], "method": "Plane-wave PAW r²SCAN, at a cutoff of 570 eV, with no spin–orbit coupling, zero-point energy or entropy. The periodic cell has 130 sites and one guest for every 0.78 nm² of the boundary, 9.3 Å from its images. Its size is fixed, and its second boundary, whose atoms are held, is 13.2 Å away. The learned potential PET-MAD proposed forms at the boundary from 19 starts. r²SCAN relaxed 6 of those forms, mostly the likeliest to be lowest. The perfect crystal, in a cell of 128 sites, was searched likewise. The starts had the guest both on sites and in holes, and an atom that it replaces goes to the perfect crystal. A guest beside a vacancy wasn't tried, and a large one may lie lower there. Relaxations ran to 0.015 eV/Å, looser than the program's default, on 5 k-points with a Gaussian smearing of 0.25 eV. Each energy is a single point on 26 k-points, at a smearing of 0.15 eV, with a search for lower electronic states, extrapolated to no smearing. In those the program solves a few k-points and interpolates to the rest, which isn't its default, and the search's trials take a coarser mesh. The other cells' meshes are about as dense. The other methods are such single points on r²SCAN's lowest structures, scaled to their own volume of Mo: PBEsol (330 eV, lengths × 0.9932) and RPBE (330 eV, lengths × 1.008). Neighbours are an element's atoms up to 1.25 times as far as its nearest. A segregation energy is a form's energy less that of the guest's lowest form in the perfect crystal, so a negative one means that the boundary binds it. Whether the guest would dissolve or precipitate isn't tested.", "known_errors": "In our tests on 14 cases in metals, twice the area moved the lowest segregation energy by 0.04 eV on average (6% of the mean size, and at most 0.20 eV), and the change in the work of separation by 0.05 eV on average (5% of the mean size, and at most 0.39 eV). Harder searches on other potentials found a form over 0.05 eV lower, in the bulk or at the boundary, in none of 40 random cases, and on the faces in 1 of 40.", "lab_check": "This sort missed its lab check, of segregation energies in metals. Differences between guests' enthalpies in one metal were off by 0.43 eV, or 139% of their measured size. The median of three of our higher-energy boundaries stood for a polycrystal. Ours is the lowest site's energy at 0 K, while a measurement is made hot, and averages over many sites.", "clean_boundary": {"method": "r²SCAN", "crystal": "bcc", "sigma": 5, "disorientation_deg": 36.87, "energy_J_m2": 1.835, "excess_volume_A": 0.24, "work_of_separation_J_m2": 4.91, "roomiest_hole_radius_A": 2.19, "roomiest_hole_radius_in_the_bulk_A": 1.76, "repeat_in_coincidence_cells": 1, "found_by": "A search of 1,734 trials on interatomic potentials, ranked by the learned PET-MAD, varied the grains' slide, the boundary's number of atoms and its repeat, at the crystal's composition. r²SCAN relaxed the lowest candidates, and this is the lowest of those that ended soundly, or the simplest that ties with it."}, "in_the_perfect_crystal": [{"form": "in place of Mo", "r²SCAN": {"site_without_the_guest": {"neighbours": "14 Mo at a mean 2.91 Å", "Voronoi_volume_A3": 15.6}, "guest_to_neighbours_A": {"Mo": [2.76, 2.76, 2.76, 2.76, 2.76, 2.76, 2.76, 2.76, 3.11, 3.11, 3.11, 3.11, 3.11, 3.11]}, "guest_Voronoi_volume_A3": 15.9, "largest_move_of_the_host_A": 0.04, "guest_Bader_charge_e": -1.39}}], "at_the_boundary": [{"form": "in place of Mo, 1.2 Å from the plane", "such_places_per_nm2": 12.74, "r²SCAN": {"site_without_the_guest": {"neighbours": "11 Mo at a mean 2.87 Å", "Voronoi_volume_A3": 16.4}, "guest_to_neighbours_A": {"Mo": [2.54, 2.65, 2.65, 2.66, 2.75, 2.76, 3.0, 3.01, 3.06, 3.08, 3.15]}, "guest_Voronoi_volume_A3": 16.3, "largest_move_of_the_host_A": 0.08, "guest_Bader_charge_e": -1.33, "segregation_energy_eV": -0.85}}, {"form": "in place of Mo, on the plane (the roomiest site)", "such_places_per_nm2": 6.37, "r²SCAN": {"site_without_the_guest": {"neighbours": "12 Mo at a mean 2.95 Å", "Voronoi_volume_A3": 17.3}, "guest_to_neighbours_A": {"Mo": [2.6, 2.6, 2.76, 2.76, 2.91, 2.93, 2.98, 2.98, 3.1, 3.11]}, "guest_Voronoi_volume_A3": 17.3, "largest_move_of_the_host_A": 0.06, "guest_Bader_charge_e": -1.23, "segregation_energy_eV": -0.72}}, {"form": "in place of Mo, 2.1 Å from the plane", "such_places_per_nm2": 12.74, "r²SCAN": {"site_without_the_guest": {"neighbours": "13 Mo at a mean 2.90 Å", "Voronoi_volume_A3": 16.0}, "guest_to_neighbours_A": {"Mo": [2.65, 2.68, 2.7, 2.73, 2.73, 2.73, 2.9, 2.98, 3.02, 3.03, 3.08, 3.12, 3.18]}, "guest_Voronoi_volume_A3": 16.0, "largest_move_of_the_host_A": 0.15, "guest_Bader_charge_e": -1.4, "segregation_energy_eV": -0.64}}, {"form": "in place of Mo, 3.1 Å from the plane (the tightest site)", "such_places_per_nm2": 12.74, "r²SCAN": {"site_without_the_guest": {"neighbours": "13 Mo at a mean 2.88 Å", "Voronoi_volume_A3": 15.6}, "guest_to_neighbours_A": {"Mo": [2.71, 2.73, 2.73, 2.74, 2.75, 2.75, 2.77, 2.81, 3.06, 3.08, 3.1, 3.13, 3.14, 3.36]}, "guest_Voronoi_volume_A3": 15.8, "largest_move_of_the_host_A": 0.06, "guest_Bader_charge_e": -1.37, "segregation_energy_eV": -0.04}}, {"form": "interstitial, on the plane", "such_places_per_nm2": 6.37, "r²SCAN": {"nearest_site_of_the_clean_cell_A": 1.92, "guest_to_neighbours_A": {"Mo": [2.42, 2.42, 2.54, 2.54, 2.59, 2.6, 2.63, 2.63, 2.9]}, "guest_Voronoi_volume_A3": 13.5, "largest_move_of_the_host_A": 0.52, "guest_Bader_charge_e": -1.48, "segregation_energy_eV": 0.73}}, {"form": "near a site of Mo, whose atom it has pushed into a hole, 0.5 Å from the plane", "such_places_per_nm2": 6.37, "r²SCAN": {"site_without_the_guest": {"neighbours": "12 Mo at a mean 2.95 Å", "Voronoi_volume_A3": 17.3}, "guest_off_that_site_A": 1.01, "guest_to_neighbours_A": {"Mo": [2.46, 2.47, 2.6, 2.64, 2.66, 2.7, 2.78, 2.8, 2.86, 3.03]}, "guest_Voronoi_volume_A3": 14.8, "largest_move_of_the_host_but_for_the_pushed_atom_A": 0.72, "guest_Bader_charge_e": -1.36, "segregation_energy_eV": 0.77}}], "lowest_form": {"segregation_energy_eV": {"r²SCAN": -0.85, "PBEsol": -0.83, "RPBE": -0.81}, "agreement": "The methods agree on the sign. In r²SCAN, PBEsol and RPBE the boundary binds the guest. They span 0.04 eV, or 5% of the largest."}, "cohesion": {"method": "The cell is parted at the weakest cut that was found for the clean boundary (others may be as weak) by 13 Å of vacuum, with a dipole correction, and relaxed. The change in the work of separation is the guest's energy on the faces less that in its lowest form at the boundary (Rice and Wang's measure), so a positive one strengthens it and a negative one embrittles it. This is ideal brittle parting, with no plasticity, and it matters only as far as the guest gathers there. r²SCAN relaxed 3 of the potential's forms on the faces.", "lab_check": "This sort passed its lab check, of the sign of a guest's effect on cohesion in metals. Most of those measurements are loose, and the size of the change is unchecked.", "with_the_guest_in_its_lowest_form_on_or_just_under_either_face": {"form": "added, 0.8 Å beyond the outermost plane of a face", "r²SCAN": {"guest_to_neighbours_A": {"Mo": [2.53, 2.53, 2.63, 2.63, 2.74, 3.12]}, "largest_move_of_the_host_A": 0.11, "guest_Bader_charge_e": -1.16, "change_in_work_function_eV": 0.23, "segregation_energy_eV": -1.13}, "change_in_work_of_separation_eV_per_guest": {"r²SCAN": -0.29, "PBEsol": -0.24, "RPBE": -0.33}, "at_this_coverage": {"r²SCAN": {"J_m2": -0.06, "percent_of_the_clean_work": -1.2}}, "agreement": "The methods agree on the sign. In r²SCAN, PBEsol and RPBE it lowers the work of separation of the boundary. They span 0.09 eV, or 27% of the largest.", "on_another_form": "In PBEsol the change is that of another of r²SCAN's forms there, which lies lower in that method."}, "with_the_guest_left_where_that_cut_finds_it": {"form": "in place of Mo, in the outermost plane of a face", "r²SCAN": {"site_without_the_guest": {"neighbours": "7 Mo at a mean 2.79 Å"}, "guest_to_neighbours_A": {"Mo": [2.59, 2.59, 2.59, 2.6, 2.77, 3.04, 3.04, 3.16]}, "largest_move_of_the_host_A": 0.13, "guest_Bader_charge_e": -1.18, "change_in_work_function_eV": 0.14, "segregation_energy_eV": -1.13}, "change_in_work_of_separation_eV_per_guest": {"r²SCAN": -0.28, "PBEsol": -0.24, "RPBE": -0.3}, "at_this_coverage": {"r²SCAN": {"J_m2": -0.06, "percent_of_the_clean_work": -1.2}}, "agreement": "The methods agree on the sign. In r²SCAN, PBEsol and RPBE it lowers the work of this parting, which isn't the easiest. They span 0.06 eV, or 20% of the largest."}}, "structure": {"about": "The lowest form at the boundary, relaxed in r²SCAN, in Å, from the guest outwards. The boundary is normal to z.", "cell": [[7.877, 4.982, 0.0], [-7.877, 4.982, 0.0], [0.0, 0.0, 26.391]], "atoms": "Ir 0.00 0.00 0.00; Mo 0.66 -0.01 2.45; Mo 1.58 1.01 -1.87; Mo -1.53 -2.00 -0.82; Mo -1.60 1.01 -1.87; Mo 1.61 -2.05 -0.88; Mo -1.27 2.07 1.30; Mo 3.00 -0.02 0.08; Mo 0.00 -1.01 -2.84; Mo 0.01 2.94 -0.83; Mo 1.89 2.07 1.28; Mo 0.30 -2.88 1.23; Mo -3.19 0.00 0.06; Mo -2.45 -0.01 2.47; Mo -0.97 -2.00 3.39; Mo -2.84 -2.95 1.25; Mo -0.01 1.99 -3.83; Mo -3.15 -1.01 -2.85; Mo 3.15 -1.01 -2.85; Mo -0.03 -3.99 -1.84; Mo -3.15 2.97 -0.86; Mo 3.17 2.97 -0.84; Mo 2.18 -1.98 3.36; Mo 0.61 2.99 3.37; Mo 3.87 0.00 2.45; Mo -0.94 1.01 4.37; Mo 2.20 1.01 4.36; Mo -4.42 2.04 1.25; Mo 1.56 0.00 -4.83; Mo -1.58 0.00 -4.83; Mo -1.58 -2.99 -3.83; Mo 1.57 -3.00 -3.84; Mo 1.57 3.97 -2.85; Mo 4.70 0.99 -1.84; Mo -1.58 3.98 -2.85; Mo -2.54 2.98 3.36; Mo -4.73 0.98 -1.85; Mo 3.15 1.99 -3.84; Mo -3.17 1.99 -3.85; Mo 0.63 -0.99 5.38; Mo -4.12 -2.00 3.37; Mo 0.63 -3.96 4.37; Mo -2.53 -1.00 5.38; Mo -4.09 1.02 4.37; Mo -5.59 0.01 2.45; Mo -0.01 -2.00 -5.83; Mo 6.19 -0.03 0.07; Mo -6.39 -0.01 0.07; Mo 3.77 -0.99 5.38; Mo 0.63 2.00 6.36; Mo 1.56 2.98 -5.84; Mo -1.59 2.98 -5.84; Mo 4.72 0.00 -4.83; Mo -0.95 3.98 5.37; Mo -4.74 0.00 -4.83; Mo -0.01 0.99 -6.83; Mo 3.14 -2.00 -5.84; Mo -3.16 -2.00 -5.84; Mo 5.35 1.01 4.37; Mo -0.95 -2.98 6.37; Mo -2.52 2.00 6.36; Mo 2.20 -2.98 6.36; Mo -0.95 0.01 7.36; Mo 7.02 0.01 2.45; Mo 3.14 0.99 -6.83; Mo -3.16 0.99 -6.83; Mo 3.78 2.00 6.36; Mo 2.21 0.01 7.35; Mo -5.68 -1.00 5.38; Mo 1.56 -0.99 -7.82; Mo -1.59 -0.99 -7.82; Mo 1.56 -3.99 -6.83; Mo -4.10 0.01 7.36; Mo 0.63 -1.99 8.36; Mo -0.01 3.99 -7.82; Mo -0.94 2.99 8.36; Mo -2.52 -1.99 8.36; Mo 5.36 0.01 7.35; Mo 2.21 2.99 8.36; Mo 1.55 1.98 -8.82; Mo 4.71 -0.99 -7.82; Mo -1.60 1.98 -8.82; Mo -4.74 -0.99 -7.82; Mo 7.87 0.00 -4.83; Mo -0.02 -3.00 -8.82; Mo 6.29 0.99 -6.83; Mo 3.78 -1.99 8.36; Mo 0.63 1.00 9.36; Mo -2.52 1.00 9.36; Mo -0.01 0.01 -9.82; Mo 3.13 -3.00 -8.82; Mo 3.78 1.00 9.36; Mo 4.70 1.98 -8.82; Mo -0.94 -3.98 9.36; Mo 3.14 0.01 -9.82; Mo -3.16 0.01 -9.82; Mo -7.25 0.01 7.35; Mo -0.94 -0.99 10.34; Mo 2.21 -0.99 10.34; Mo -5.67 1.00 9.35; Mo 1.46 -1.98 -10.74; Mo -1.69 -1.98 -10.74; Mo 0.63 4.00 10.34; Mo -0.11 3.00 -10.74; Mo -4.09 -0.99 10.34; Mo -0.93 1.99 11.35; Mo 3.04 3.00 -10.74; Mo 6.30 0.01 -9.82; Mo -6.31 0.01 -9.82; Mo 5.36 -0.99 10.34; Mo 2.22 1.99 11.35; Mo 0.64 -3.00 11.35; Mo 4.61 -1.98 -10.74; Mo -2.51 -3.00 11.35; Mo -1.26 0.96 -11.93; Mo 1.89 0.96 -11.93; Mo -4.08 1.99 11.35; Mo 0.63 0.01 12.35; Mo 0.31 -4.02 -11.93; Mo -2.53 0.01 12.35; Mo -4.42 0.96 -11.93; Mo 3.78 0.01 12.35; Mo 5.04 0.96 -11.93; Mo -0.84 -1.98 -13.13; Mo 2.31 -1.98 -13.13; Mo 0.73 3.00 -13.13; Mo -5.68 0.01 12.35; Mo -2.42 3.00 -13.13; Mo -3.99 -1.98 -13.13; Mo 6.93 0.01 12.35"}, "run_times": ["relaxations with the learned potential PET-MAD, which propose the guest's sites, 3 runs (128 to 130 atoms): 61 to 82 s each on 16 vCPUs (AMD EPYC, Intel Xeon).", "r²SCAN relaxation, 5 runs (128 to 130 atoms): 215 to 886 s each on 8 vCPUs (AMD EPYC, AMD EPYC 9755, Intel Xeon).", "r²SCAN single point, with a search for lower electronic states, in the DFT code, 9 runs (128 to 131 atoms): 343 to 1,877 s each on 16 vCPUs (AMD EPYC, Intel Xeon, Intel Xeon 6975P-C).", "PBEsol stresses of the perfect crystal, for its lattice, in the DFT code (1 atoms): 5 s on 16 vCPUs (AMD EPYC).", "PBEsol single point, with a search for lower electronic states, in the DFT code (128 atoms): 254 s on 16 vCPUs (Intel Xeon).", "PBEsol single point, with a search for lower electronic states, in the DFT code, 6 runs (128 to 131 atoms): 20 to 29 s each on one H100.", "RPBE stresses of the perfect crystal, for its lattice, in the DFT code (1 atoms): 4 s on 16 vCPUs (AMD EPYC).", "RPBE single point, with a search for lower electronic states, in the DFT code (128 atoms): 354 s on 16 vCPUs (Intel Xeon).", "RPBE single point, with a search for lower electronic states, in the DFT code, 6 runs (128 to 131 atoms): 15 to 38 s each on one H100.", "r²SCAN relaxation, 9 runs (130 to 131 atoms): 319 to 1,121 s each on 16 vCPUs (AMD EPYC, AMD EPYC 9755, Intel Xeon, Intel Xeon 6975P-C).", "r²SCAN relaxation (130 atoms): 22 s on one H200.", "r²SCAN relaxation, 4 runs (130 to 131 atoms): 21 to 24 s each on one H100.", "r²SCAN single point, with a search for lower electronic states, in the DFT code (130 atoms): 85 s on one H200.", "r²SCAN single point, with a search for lower electronic states, in the DFT code, 2 runs (130 to 131 atoms): 90 to 93 s each on one H100."]}